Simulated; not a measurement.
{"material": "P-3m1 MgO₂H₂(0001) on I-42d AgGaTe₂(103)", "family": "junctions of semiconductors and insulators", "design": {"substrate": "AgGaTe2", "film": "MgO2H2", "fit": 1}, "method": "One abrupt interface between two stoichiometric slabs in vacuum, at 0 K, with the film strained to the substrate. Indices are on the axes of each space group's standard setting. Each crystal was relaxed beforehand in r²SCAN+rVV10 in VASP. The learned potential PET-MAD ranked its faces and endings, and with D3 chose the arrangement, and but for magnetic metals and some other magnets set the film's thinning and inner displacements and each slab's far face, which DFT holds as they are. r²SCAN+rVV10 in our DFT code (PAW, 480 eV, dipole correction) relaxed up to 6 Å on each side of the interface, and the same atoms of each slab alone, for up to three pairs of endings. The values are those of the pair with the highest work of separation less the cost of its two cuts, which is the potential's less what the bare slabs gain in DFT. Band edges are those of the unstrained bulk crystals in HSE06, plus any spin–orbit shift from r²SCAN in VASP, lined up by the atoms' potentials in each slab's middle, and followed to the interface along any field there.", "check_against_measurements": {"summary": "The valence offsets were compared with published measurements on 103 pairs, whatever face was measured, and the conduction offsets on 40, many of them derived from measured gaps. They were 0.91 and 0.93 eV off (root mean square). Half of the valence offsets were within 0.38 eV, but 19 missed by over 1 eV, and the worst by 3.9 eV. Sorted afterwards, those with a face that is said to be made neutral by a partly filled plane, or with a warning of a field, did no better than predicting no change, and those with a gap of over 6 eV were about 1.2 eV off. The work and the dipole are unchecked. About a fifth of the library was added after this comparison: most of its magnets, ordered alloys and semimetals, every crystal of over 24 atoms, and those with Pr, Nd or a noble gas.", "properties": {"valence offset": {"bar": "missed, with a mean error in a change of 0.92 eV, against a bar of 0.35 and 1.76 for predicting no change", "least_change_taken_as_resolved": "0.95 eV"}, "conduction offset": {"bar": "missed, with a mean error in a change of 0.70 eV, against a bar of 0.35 and 1.42 for predicting no change", "least_change_taken_as_resolved": "0.95 eV"}}}, "known_limit": "Our DFT code often warns that a k-mesh, which is shifted off Γ, lacks the crystal's symmetry. For 107 bulk crystals with that warning, the HSE06 gaps were within 0.1 eV of VASP's. Its effect on the slabs is untested.", "warnings": ["Nothing tests how far the two crystals would react in time, or whether this interface could be grown. Other faces, endings or oxygen contents can give very different values."], "substrate": {"formula": "AgGaTe2", "space_group": "I-42d", "lattice_lengths_A": [6.32, 6.32, 12.068], "face": "(103)", "cells_in_the_ending": 1, "outer_planes_before_relaxing": "Ag, Te at 0.4 Å, Ag at 0.8 Å, Te at 1.2 Å", "on_the_relaxed_bare_face": "each element's outermost atom lies at a depth of 0.0 Å for Te, 0.8 Å for Ag and 2.0 Å for Ga", "hse06_gap_eV": 1.06, "r2scan_rvv10_gap_without_spin_orbit_coupling_eV": 0.77, "spin_orbit_coupling_included": true, "bare_ionisation_energy_eV": 5.29, "bare_electron_affinity_eV": 4.23}, "film": {"formula": "MgO2H2", "space_group": "P-3m1", "lattice_lengths_A": [3.12, 3.12, 4.574], "face": "(0001)", "cells_in_the_ending": 1, "outer_planes_before_relaxing": "H, O at 1.0 Å, Mg at 2.0 Å", "on_the_relaxed_bare_face": "each element's outermost atom lies at a depth of 0.0 Å for H, 1.0 Å for O and 2.0 Å for Mg", "note": "The lattice lengths are the unstrained crystal's, and the bare levels the strained film's.", "hse06_gap_eV": 6.54, "r2scan_rvv10_gap_without_spin_orbit_coupling_eV": 5.34, "spin_orbit_coupling_included": false, "bare_ionisation_energy_eV": 5.61, "bare_electron_affinity_eV": -0.93}, "fit": "8 cells of MgO₂H₂(0001) on 1 of AgGaTe₂(103), with [11-20] along [010], in 71.0 Å² and 216 atoms; the film is strained by +4.0% and +1.3% in the plane and −0.8% along its normal", "values": {"valence_offset_eV": -0.61, "conduction_offset_eV": 4.87, "work_of_separation_J_per_m2": 0.18, "shortest_distance_across_A": 2.63, "interface_dipole_eV": -0.29, "alignment": "straddling (type I), with the lower conduction edge in AgGaTe₂ and the higher valence edge in AgGaTe₂"}, "standard_errors": {}, "definitions": {"valence_offset_eV": "The film's valence edge less the substrate's.", "conduction_offset_eV": "The film's conduction edge less the substrate's.", "work_of_separation_J_per_m2": "The energy to part the interface into two relaxed slabs, with the film still strained.", "shortest_distance_across_A": "The shortest distance between an atom of the substrate and one of the film.", "interface_dipole_eV": "How far joining raises the film's levels against the substrate's, from where a common vacuum level puts them."}, "search": ["the learned potential PET-MAD, with D3's dispersion, relaxed 32 placings of 2 pairs of endings, and has a work of separation of 0.26 J/m² for this one", "AgGaTe₂ ends, before relaxing and in one cell of its face, in Ag, Te at 0.4 Å, Ag at 0.8 Å, Te at 1.2 Å", "MgO₂H₂ ends, before relaxing and in one cell of its face, in H, O at 1.0 Å, Mg at 2.0 Å"], "other_endings": ["in the same DFT with AgGaTe₂ ending in Te, Ga at 0.5 Å, Te at 0.9 Å, Ga at 1.3 Å, which ranks 0.04 J/m² behind: valence offset −0.22 eV, conduction offset +5.27 eV, dipole −0.21 eV and work of separation 0.14 J/m², with a bare ionisation energy of 5.61 eV for AgGaTe₂ and H–Te nearest across (its joined cell's furthest atom, of Ga, moved 0.83 Å)"], "bonding": "shortest distance across 2.63 Å (H–Te, the film's atom first); contacts within 1.17 times their covalent radii and 0.7 Å of both atoms' shortest: none", "structure": {"cell_A": [[6.32, 0.0, 0.0], [-3.16, 11.237, 0.0], [0.0, 0.0, 57.6]], "symbols": "Te Ga Te Ga Te Ag Te Ag Te Ga Te Ga Te Ag Te Ag Te Ga Te Ga Te Ag Te Ag Te Ga Te Ga Te Ag Te Ag Te Ga Te Ga Te Ag Te Ag Te Ga Te Ga Te Ag Te Ag Te Ga Te Ga Te Ag Te Ag H O Mg O H H O Mg O H H O Mg O H H O Mg O H H O Mg O H H O Mg O H H O Mg O H H O Mg O H H O Mg O H H O Mg O H H O Mg O H H O Mg O H H O Mg O H H O Mg O H H O Mg O H H O Mg O H H O Mg O H H O Mg O H H O Mg O H H O Mg O H H O Mg O H H O Mg O H H O Mg O H H O Mg O H H O Mg O H H O Mg O H H O Mg O H H O Mg O H H O Mg O H H O Mg O H H O Mg O H H O Mg O H", "substrate_atoms": 56, "positions_from_the_learned_potential_A": [[4.62, 5.27, 7.21], [-0.51, 3.59, 8.53], [4.86, 1.16, 8.19], [2.79, 10.48, 9.51], [1.49, 8.27, 9.26], [3.33, 6.12, 9.48], [1.51, 3.96, 10.14], [3.23, 1.78, 10.39], [-1.46, 10.76, 11.0], [0.02, 8.57, 11.41], [-1.51, 6.49, 11.82], [0.02, 4.38, 12.26], [4.73, 2.35, 12.71], [0.0, 0.1, 13.11], [1.47, 9.2, 13.54], [3.16, 7.05, 13.96], [1.58, 4.82, 14.32], [3.16, 2.77, 14.81], [1.69, 0.63, 15.23], [-0.0, 9.72, 15.66], [-1.58, 7.67, 16.14], [0.0, 5.43, 16.51], [4.63, 3.29, 16.93], [0.0, 1.15, 17.35], [1.58, 10.15, 17.72], [3.16, 8.1, 18.2], [1.69, 5.96, 18.63], [3.16, 3.81, 19.05], [1.58, 1.77, 19.53], [0.0, 10.77, 19.9], [-1.69, 8.62, 20.32], [-0.0, 6.48, 20.75], [4.74, 4.24, 21.11], [0.0, 2.19, 21.6], [4.85, 0.05, 22.02], [3.16, 9.15, 22.44], [1.58, 7.1, 22.93], [3.16, 4.86, 23.29], [1.47, 2.72, 23.72], [3.16, 0.57, 24.14], [-1.58, 9.57, 24.5], [-0.0, 7.53, 24.99], [-1.47, 5.38, 25.41], [0.05, 3.27, 25.83], [4.76, 1.22, 26.29], [3.1, 10.18, 26.72], [1.54, 7.91, 27.13], [3.53, 5.86, 27.82], [1.6, 3.74, 27.9], [3.23, 1.69, 28.35], [-1.34, 10.66, 28.74], [-0.43, 8.22, 28.77], [-1.67, 6.64, 30.25], [-0.58, 4.22, 29.51], [4.24, 2.21, 30.66], [6.14, 0.51, 30.05], [-0.31, 5.52, 50.39], [-0.31, 5.5, 49.44], [1.27, 6.45, 48.43], [1.27, 4.58, 47.41], [1.27, 4.56, 46.45], [-0.32, 5.51, 45.82], [-0.32, 5.5, 44.85], [1.26, 6.44, 43.84], [1.26, 4.57, 42.82], [1.26, 4.56, 41.85], [-0.32, 5.51, 41.28], [-0.32, 5.5, 40.32], [1.26, 6.44, 39.3], [1.26, 4.57, 38.28], [1.26, 4.56, 37.32], [-0.32, 5.52, 36.68], [-0.31, 5.5, 35.73], [1.27, 6.44, 34.66], [1.26, 4.56, 33.71], [1.25, 4.54, 32.75], [1.27, 2.71, 50.39], [1.27, 2.69, 49.44], [2.85, 3.64, 48.43], [2.85, 1.77, 47.41], [2.85, 1.75, 46.45], [1.26, 2.7, 45.82], [1.26, 2.69, 44.85], [2.84, 3.63, 43.84], [2.84, 1.76, 42.82], [2.84, 1.75, 41.85], [1.26, 2.7, 41.28], [1.26, 2.69, 40.32], [2.84, 3.63, 39.3], [2.84, 1.76, 38.28], [2.84, 1.75, 37.32], [1.26, 2.72, 36.72], [1.26, 2.69, 35.76], [2.84, 3.63, 34.69], [2.83, 1.75, 33.75], [2.84, 1.75, 32.8], [2.85, 5.52, 50.39], [2.85, 5.5, 49.44], [4.43, 6.45, 48.43], [4.43, 4.58, 47.41], [4.43, 4.56, 46.45], [2.84, 5.51, 45.82], [2.84, 5.5, 44.85], [4.42, 6.44, 43.84], [4.42, 4.57, 42.82], [4.42, 4.56, 41.85], [2.84, 5.51, 41.28], [2.84, 5.5, 40.32], [4.42, 6.44, 39.3], [4.42, 4.57, 38.28], [4.42, 4.56, 37.32], [2.84, 5.52, 36.68], [2.85, 5.5, 35.72], [4.43, 6.43, 34.67], [4.43, 4.56, 33.7], [4.44, 4.52, 32.75], [4.43, 2.71, 50.39], [4.43, 2.69, 49.44], [-0.31, 3.64, 48.43], [-0.31, 1.77, 47.41], [-0.31, 1.75, 46.45], [4.42, 2.7, 45.82], [4.42, 2.69, 44.85], [-0.32, 3.63, 43.84], [-0.32, 1.76, 42.82], [-0.32, 1.75, 41.85], [4.42, 2.7, 41.28], [4.42, 2.69, 40.32], [-0.32, 3.63, 39.3], [-0.32, 1.76, 38.28], [-0.31, 1.75, 37.32], [4.44, 2.7, 36.71], [4.43, 2.69, 35.75], [-0.31, 3.63, 34.7], [-0.31, 1.76, 33.73], [-0.3, 1.74, 32.77], [2.85, 11.14, 50.39], [2.85, 11.12, 49.44], [1.27, 0.83, 48.43], [-1.89, 10.2, 47.41], [-1.89, 10.18, 46.45], [2.84, 11.13, 45.82], [2.84, 11.12, 44.85], [1.26, 0.82, 43.84], [-1.9, 10.19, 42.82], [-1.9, 10.18, 41.85], [2.84, 11.13, 41.28], [2.84, 11.12, 40.32], [1.26, 0.82, 39.3], [-1.9, 10.19, 38.28], [-1.89, 10.18, 37.32], [2.85, 11.1, 36.7], [2.85, 11.1, 35.74], [1.26, 0.81, 34.71], [-1.89, 10.2, 33.69], [-1.87, 10.2, 32.73], [-0.31, 11.14, 50.39], [-0.31, 11.12, 49.44], [4.43, 0.83, 48.43], [1.27, 10.2, 47.41], [1.27, 10.18, 46.45], [-0.32, 11.13, 45.82], [-0.32, 11.12, 44.85], [4.42, 0.82, 43.84], [1.26, 10.19, 42.82], [1.26, 10.18, 41.85], [-0.32, 11.13, 41.28], [-0.32, 11.12, 40.32], [4.42, 0.82, 39.3], [1.26, 10.19, 38.28], [1.26, 10.18, 37.32], [-0.32, 11.11, 36.7], [-0.31, 11.1, 35.74], [4.42, 0.82, 34.7], [1.27, 10.2, 33.69], [1.26, 10.26, 32.74], [1.27, 8.33, 50.39], [1.27, 8.31, 49.44], [2.85, 9.26, 48.43], [2.85, 7.39, 47.41], [2.85, 7.37, 46.45], [1.26, 8.32, 45.82], [1.26, 8.31, 44.85], [2.84, 9.25, 43.84], [2.84, 7.38, 42.82], [2.84, 7.37, 41.85], [1.26, 8.32, 41.28], [1.26, 8.31, 40.32], [2.84, 9.25, 39.3], [2.84, 7.38, 38.28], [2.84, 7.37, 37.32], [1.27, 8.32, 36.67], [1.27, 8.31, 35.71], [2.85, 9.24, 34.65], [2.85, 7.38, 33.68], [2.88, 7.36, 32.72], [-1.89, 8.33, 50.39], [-1.89, 8.31, 49.44], [-0.31, 9.26, 48.43], [-0.31, 7.39, 47.41], [-0.31, 7.37, 46.45], [-1.9, 8.32, 45.82], [-1.9, 8.31, 44.85], [-0.32, 9.25, 43.84], [-0.32, 7.38, 42.82], [-0.32, 7.37, 41.85], [-1.9, 8.32, 41.28], [-1.9, 8.31, 40.32], [-0.32, 9.25, 39.3], [-0.32, 7.38, 38.28], [-0.32, 7.38, 37.32], [-1.9, 8.33, 36.67], [-1.89, 8.31, 35.71], [-0.31, 9.24, 34.66], [-0.31, 7.38, 33.69], [-0.34, 7.35, 32.74]], "relaxed_positions_A": [[4.62, 5.27, 7.21], [-0.51, 3.59, 8.53], [4.86, 1.16, 8.19], [2.79, 10.48, 9.51], [1.49, 8.27, 9.26], [3.33, 6.12, 9.48], [1.51, 3.96, 10.14], [3.23, 1.78, 10.39], [-1.46, 10.76, 11.0], [0.02, 8.57, 11.41], [-1.51, 6.49, 11.82], [0.02, 4.38, 12.26], [4.73, 2.35, 12.71], [0.0, 0.1, 13.11], [1.47, 9.2, 13.54], [3.16, 7.05, 13.96], [1.58, 4.82, 14.32], [3.16, 2.77, 14.81], [1.69, 0.63, 15.23], [0.0, 9.72, 15.66], [-1.58, 7.67, 16.14], [0.0, 5.43, 16.51], [4.63, 3.29, 16.93], [0.0, 1.15, 17.35], [1.58, 10.15, 17.72], [3.16, 8.1, 18.2], [1.69, 5.96, 18.63], [3.16, 3.81, 19.05], [1.58, 1.77, 19.53], [0.0, 10.77, 19.9], [-1.69, 8.62, 20.32], [0.0, 6.48, 20.75], [4.74, 4.24, 21.11], [0.0, 2.19, 21.6], [4.85, 0.05, 22.02], [3.16, 9.15, 22.44], [1.58, 7.1, 22.93], [3.16, 4.86, 23.29], [1.47, 2.72, 23.72], [3.16, 0.57, 24.14], [-1.58, 9.57, 24.5], [0.0, 7.53, 24.99], [-1.47, 5.38, 25.41], [0.05, 3.27, 25.85], [4.77, 1.22, 26.28], [3.12, 10.18, 26.73], [1.52, 7.92, 27.13], [3.53, 5.82, 27.81], [1.6, 3.72, 27.92], [3.28, 1.7, 28.39], [-1.35, 10.69, 28.76], [-0.44, 8.26, 28.78], [-1.7, 6.66, 30.21], [-0.61, 4.24, 29.51], [4.25, 2.22, 30.69], [6.19, 0.53, 30.18], [-0.31, 5.52, 50.37], [-0.31, 5.5, 49.42], [1.27, 6.44, 48.41], [1.27, 4.58, 47.39], [1.27, 4.56, 46.43], [-0.32, 5.51, 45.8], [-0.32, 5.5, 44.83], [1.26, 6.44, 43.82], [1.26, 4.57, 42.8], [1.26, 4.56, 41.83], [-0.32, 5.51, 41.26], [-0.32, 5.5, 40.3], [1.26, 6.44, 39.28], [1.26, 4.57, 38.26], [1.26, 4.57, 37.3], [-0.32, 5.52, 36.68], [-0.32, 5.5, 35.72], [1.27, 6.44, 34.68], [1.26, 4.56, 33.68], [1.27, 4.54, 32.72], [1.27, 2.71, 50.37], [1.27, 2.69, 49.42], [2.85, 3.63, 48.41], [2.85, 1.77, 47.39], [2.85, 1.75, 46.43], [1.26, 2.7, 45.8], [1.26, 2.69, 44.83], [2.84, 3.63, 43.82], [2.84, 1.76, 42.8], [2.84, 1.75, 41.83], [1.26, 2.7, 41.26], [1.26, 2.69, 40.3], [2.84, 3.63, 39.28], [2.84, 1.76, 38.26], [2.84, 1.75, 37.3], [1.25, 2.73, 36.72], [1.26, 2.7, 35.75], [2.84, 3.63, 34.71], [2.82, 1.75, 33.74], [2.75, 1.71, 32.79], [2.85, 5.52, 50.37], [2.85, 5.5, 49.42], [4.43, 6.44, 48.41], [4.43, 4.58, 47.39], [4.43, 4.56, 46.43], [2.84, 5.51, 45.8], [2.84, 5.5, 44.83], [4.42, 6.44, 43.82], [4.42, 4.57, 42.8], [4.42, 4.56, 41.83], [2.84, 5.51, 41.26], [2.84, 5.5, 40.3], [4.42, 6.44, 39.28], [4.42, 4.57, 38.26], [4.42, 4.55, 37.3], [2.85, 5.52, 36.67], [2.84, 5.5, 35.71], [4.42, 6.44, 34.68], [4.42, 4.56, 33.68], [4.43, 4.54, 32.73], [4.43, 2.71, 50.37], [4.43, 2.69, 49.42], [-0.31, 3.63, 48.41], [-0.31, 1.77, 47.39], [-0.31, 1.75, 46.43], [4.42, 2.7, 45.8], [4.42, 2.69, 44.83], [-0.32, 3.63, 43.82], [-0.32, 1.76, 42.8], [-0.32, 1.75, 41.83], [4.42, 2.7, 41.26], [4.42, 2.69, 40.3], [-0.32, 3.63, 39.28], [-0.32, 1.76, 38.26], [-0.31, 1.74, 37.3], [4.43, 2.7, 36.69], [4.42, 2.69, 35.73], [-0.32, 3.63, 34.71], [-0.31, 1.76, 33.72], [-0.22, 1.73, 32.76], [2.85, 11.14, 50.37], [2.85, 11.12, 49.42], [1.27, 0.83, 48.41], [-1.89, 10.2, 47.39], [-1.89, 10.18, 46.43], [2.84, 11.13, 45.8], [2.84, 11.12, 44.83], [1.26, 0.82, 43.82], [-1.9, 10.19, 42.8], [-1.9, 10.18, 41.83], [2.84, 11.13, 41.26], [2.84, 11.12, 40.3], [1.26, 0.82, 39.28], [-1.9, 10.19, 38.26], [-1.89, 10.17, 37.3], [2.83, 11.1, 36.69], [2.84, 11.1, 35.73], [1.26, 0.82, 34.75], [-1.9, 10.2, 33.68], [-1.86, 10.18, 32.72], [-0.31, 11.14, 50.37], [-0.31, 11.12, 49.42], [4.43, 0.83, 48.41], [1.27, 10.2, 47.39], [1.27, 10.18, 46.43], [-0.32, 11.13, 45.8], [-0.32, 11.12, 44.83], [4.42, 0.82, 43.82], [1.26, 10.19, 42.8], [1.26, 10.18, 41.83], [-0.32, 11.13, 41.26], [-0.32, 11.12, 40.3], [4.42, 0.82, 39.28], [1.26, 10.19, 38.26], [1.26, 10.17, 37.3], [-0.31, 11.1, 36.71], [-0.32, 11.1, 35.74], [4.42, 0.82, 34.71], [1.26, 10.2, 33.68], [1.24, 10.23, 32.72], [1.27, 8.33, 50.37], [1.27, 8.31, 49.42], [2.85, 9.25, 48.41], [2.85, 7.39, 47.39], [2.85, 7.37, 46.43], [1.26, 8.32, 45.8], [1.26, 8.31, 44.83], [2.84, 9.25, 43.82], [2.84, 7.38, 42.8], [2.84, 7.37, 41.83], [1.26, 8.32, 41.26], [1.26, 8.31, 40.3], [2.84, 9.25, 39.28], [2.84, 7.38, 38.26], [2.84, 7.37, 37.3], [1.27, 8.32, 36.67], [1.27, 8.31, 35.71], [2.84, 9.24, 34.68], [2.84, 7.38, 33.67], [2.85, 7.38, 32.71], [-1.89, 8.33, 50.37], [-1.89, 8.31, 49.42], [-0.31, 9.25, 48.41], [-0.31, 7.39, 47.39], [-0.31, 7.37, 46.43], [-1.9, 8.32, 45.8], [-1.9, 8.31, 44.83], [-0.32, 9.25, 43.82], [-0.32, 7.38, 42.8], [-0.32, 7.37, 41.83], [-1.9, 8.32, 41.26], [-1.9, 8.31, 40.3], [-0.32, 9.25, 39.28], [-0.32, 7.38, 38.26], [-0.32, 7.37, 37.3], [-1.9, 8.32, 36.67], [-1.9, 8.31, 35.71], [-0.32, 9.25, 34.69], [-0.31, 7.38, 33.68], [-0.3, 7.36, 32.72]], "largest_force_eV_per_A": 0.02}, "notes_on_the_results": {"warnings": ["In the slab of MgO₂H₂, the elements' potentials have shifted from the bulk's by amounts that differ by 0.30 eV, and their mean places its edges."]}, "run_times": ["structure search with the learned potential PET-MAD and D3 (216 atoms): 846 s on 16 vCPUs (AMD EPYC).", "r²SCAN+rVV10 potentials and edges of a bulk crystal in our DFT code, 2 runs (5 to 8 atoms): 3 to 8 s each on 16 vCPUs (AMD EPYC).", "HSE06 band edges of a bulk crystal in our DFT code, 2 runs (5 to 8 atoms): 7 to 13 s each on 16 vCPUs (AMD EPYC).", "r²SCAN+rVV10 relaxation of a slab in our DFT code, 5 runs (56 to 216 atoms): 74 to 1,031 s each on 16 vCPUs (AMD EPYC, Intel Xeon).", "r²SCAN+rVV10 single point of a slab in our DFT code, 5 runs (56 to 216 atoms): 45 to 321 s each on 16 vCPUs (AMD EPYC)."]}